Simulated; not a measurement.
{"property": "local vibrational modes of a defect", "host": "rutile GeO₂", "formula": "GeO2", "defect": "Ga on a site of Ge paired with Si on a site of Ge", "symbol": "Ga_Ge–Si_Ge", "charge": "-1", "space_group_of_the_host": "P4_2/mnm", "series": ["Local modes of Si on a site of Ge paired with another defect, in rutile GeO₂", "Local modes of Ga_Ge–Si_Ge in rutile GeO₂, by charge", "Local modes of Ga_Ge–Si_Ge(-1) across hosts"], "method": "Every value is calculated by DFT, and not measured, in the plane-wave PAW program VASP 6.6.1, and is in the meta-GGA r²SCAN unless it's under another method's name. The cell has 84 sites, on the lattice of r²SCAN in our DFT code, with one mean-value k-point, a cutoff of 500 eV and the PAW files Ga_d_GW, Ge_d, O_GW_new and Si. Its charge has a uniform background, and its forces no correction for that. Each run began with a rough one in PBEsol, from neutral atoms, whose mismatch in charge can set off a BRMIX warning there. The form and spin that it starts from were the lowest at this charge in HSE06, in a search of many sites, shapes and spins in our DFT code, on an earlier build, in which this charge is stable for some Fermi levels. That leaves out states whose carrier spreads into the host's bands. Such a search misses a lower form in about 4% of cases. r²SCAN relaxed that start, and moved the light atom (Si#1) by ±0.02 Å along three axes. The other force constants began as the perfect supercell's in r²SCAN, with guessed springs for new bonds. Those that a local mode needs were then calculated, by further moves along it, until at least 95% of it lay along calculated moves. That analysis is by our own code. To compare methods, the screened hybrid HSE06 and the GGAs PBEsol and RPBE were each set to relax the defect in that cell, and to move one light atom there along its stiffest axis. All keep that one lattice. Each method's own would change its values. There is no dispersion term, spin–orbit coupling, temperature or zero-point expansion of the lattice.", "lab_check": "For modes of heavier atoms, r²SCAN passed a check against 45 measured lines in semiconductors, with none in an oxide. It found no mode for one. Its harmonic values of the rest were 2.0% off on average and 9% at worst, and its changes between defects in one host were 8% off, with the right sign in 269 of the 270 that were over 3%. HSE06 was about 2% off, and PBEsol and RPBE 3 to 4% too low. Over both H and heavier atoms, 45 isotope shifts were 4.6% off. Most of the measured lines were read in abstracts, reviews and tables, and no mode in a gap of the host's bands was among them.", "known_error": "In 95 defects in oxides, nitrides and other crystals with wide gaps, a cell of about twice this size changed local modes by 0.5% on average and 2.6% at most, but for one that relaxed otherwise. A 2×2×2 k-mesh changed those of about 120 defects by 0.2% on average and 3% at most. Harder PAW files at 950 eV changed 115 defects' modes by 0.5% on average and 7% at most. Moving every atom changed three defects' by at most 0.2%. A mode near a band's edge can count as local in one cell and not in another, and one can be missed if it's weakly localised, above all in a gap, or if it lies mostly on a displaced neighbour. Under 1,000 cm⁻¹ HSE06's values, which come from its forces, are now and then rough. ", "definitions": "A local mode here lies outside the perfect crystal's phonon bands (over 1% above their top, or in a gap and 2.5% clear of them), and has at least 30% of its kinetic energy on the light atoms and their neighbours. The defect's other atoms may have modes of their own, which are given apart, and only where they were calculated and lie over 2% above the bands. The point group is that of the atoms within about 3 Å of the defect, to 0.05 Å. Modes that it makes degenerate are given as one, at their mean, since the cell's shape and its k-points can split them, and can lower the point group too. Wavenumbers are harmonic unless they're called anharmonic, and are for each element's commonest isotope. Whether a mode shows in infrared absorption or Raman scattering isn't calculated. A light atom's force constants and own wavenumbers are with every other atom held, along its three principal axes, and aren't lines of a spectrum. Its quartiles are those of the wavenumbers among which its kinetic energy along that axis is shared once all atoms move. Inside the host's bands these are rough, since they rest mostly on the perfect crystal's force constants, and are no sharp lines. A small v is a vacancy.", "notes": ["The perfect host's force constants were calculated with the PAW file Ge_d_GW in place of Ge_d."], "structure_in_r²SCAN": {"shape": "One Si lies on a 6-fold site of Ge, with 6 O at 1.75 to 1.86 Å. One Ga lies on a 6-fold site of Ge, with 6 O at 1.95 Å. Those two atoms are 2.83 Å apart.", "point_group": "C2v", "atoms_Å": {"Si#1": "0.000 0.000 0.000", "O#2": "0.840 -0.848 -1.285", "O#3": "-0.839 0.849 -1.284", "O#4": "-0.825 0.832 1.374", "O#5": "0.828 -0.834 1.373", "O#6": "1.317 1.311 0.017", "O#7": "-1.318 -1.313 0.013", "Ga#8": "-0.001 -0.001 -2.828"}, "largest_force_left_eV/Å": 0.006}, "electrons_in_r²SCAN": {"net_spin_μB": 0, "least_gap_within_one_spin_at_the_k_point_eV": 3.58, "energies_of_other_net_spins_above_it_unrelaxed_eV": {"2 μB": 3.56}}, "top_of_the_host's_phonon_bands_in_r²SCAN": "864 cm⁻¹, from the force constants of a perfect cell of 144 sites. Those lack the long-range field of the longest longitudinal optical waves, which may lie higher, or in a gap. Without that field a gap among the optical bands can also close, and a mode in it then isn't listed.", "local_modes": "In r²SCAN none was found about Si#1, whose motion is shared among the host's own modes, or only weakly localised.", "light_atoms_in_r²SCAN": [{"atom": "Si#1", "neighbours_Å": {"O#3": 1.753, "O#2": 1.753, "O#4": 1.806, "O#5": 1.807, "O#6": 1.859, "O#7": 1.86}, "principal_axes": [{"axis": "0.00 0.00 1.00", "force_constant_eV/Å²": 34.5, "own_wavenumber_cm⁻¹": 579, "quartiles_cm⁻¹": [470, 570, 680]}, {"axis": "-0.70 0.71 0.00", "force_constant_eV/Å²": 26.6, "own_wavenumber_cm⁻¹": 508, "quartiles_cm⁻¹": [390, 450, 620]}, {"axis": "0.71 0.70 0.00", "force_constant_eV/Å²": 15.9, "own_wavenumber_cm⁻¹": 393, "quartiles_cm⁻¹": [270, 370, 450]}]}], "own_wavenumber_of_Si#1_along_its_stiffest_axis": {"by_method_cm⁻¹": {"r²SCAN": 579, "HSE06": 582, "PBEsol": 575, "RPBE": 579}, "methods'_range_as_%_of_their_mean": 1.1}, "bonds_by_method_Å": {"mean from Si#1 to O#3, O#2, O#4 and O#5": {"r²SCAN": 1.78, "HSE06": 1.779, "PBEsol": 1.78, "RPBE": 1.778}}, "host_crystal": {"primitive_cell_Å": ["0.0000 0.0000 2.8701", "4.4116 0.0000 0.0000", "0.0000 4.4116 0.0000"], "supercell_matrices": {"84 sites": [[3, -1, 0], [0, -2, -1], [-1, 1, -2]]}}, "run_times": ["r²SCAN relaxation, force constants and local modes, in VASP, in the small cell (84 atoms): 3,674 s on 16 vCPUs (AMD EPYC).", "HSE06 relaxation and displacements, in VASP, in the small cell (84 atoms): 1,158 s on 32 vCPUs (Intel Xeon).", "PBEsol relaxation and displacements, in VASP, in the small cell (84 atoms): 348 s on 16 vCPUs (Intel Xeon).", "RPBE relaxation and displacements, in VASP, in the small cell (84 atoms): 327 s on 16 vCPUs (AMD EPYC).", "r²SCAN single point at another spin, in VASP, in the small cell (84 atoms): 301 s on 16 vCPUs (AMD EPYC)."]}